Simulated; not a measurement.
{"formula": "Mg3GaAs3", "space_group": "Pnma", "property": "effective masses", "method": {"name": "r²SCAN without spin–orbit coupling or phonons, as the bare bands' conductivity masses, averaged over each edge's carriers at 300 K", "program": "The DFT code and BoltzTraP2 26.3.1", "known_error": "In our tests against HSE06 with spin–orbit coupling, r²SCAN's mean masses were 8% off for the electrons of 12 semiconductors and 13% off for the holes of nine, which were mostly too light."}, "notes": ["A carrier's mass is the harmonic mean over directions.", "The distance to the next band is the least at one k-point, among the states within 0.1 eV of the edge."], "values": {"electron_mass_mₑ": 0.3, "electron_masses_by_direction_mₑ": {"along b": 0.15, "along c": 0.55, "along a": 0.64}, "electron_density_of_states_mass_mₑ": 0.61, "effective_density_of_conduction_states_at_300_K_per_cm3": 1.2e+19, "conduction_bottom_at": "Γ", "distance_to_the_next_conduction_band_eV": 0.0, "hole_mass_mₑ": 0.45, "hole_masses_by_direction_mₑ": {"along b": 0.18, "along c": 1.5, "along a": 3.1}, "hole_density_of_states_mass_mₑ": 1.1, "effective_density_of_valence_states_at_300_K_per_cm3": 2.8e+19, "valence_top_at": "Γ", "distance_to_the_next_valence_band_eV": 0.0}, "structure": {"cell": {"a": 11.072, "b": 3.917, "c": 12.992}, "sites": [["Mg", "4c", 0.0564, 0.25, 0.0982], ["Mg", "4c", 0.258, 0.25, 0.2869], ["Mg", "4c", 0.3344, 0.25, 0.0054], ["Ga", "4c", 0.0592, 0.25, 0.7013], ["As", "4c", 0.0443, 0.25, 0.3719], ["As", "4c", 0.1136, 0.25, 0.8888], ["As", "4c", 0.2676, 0.25, 0.6276]], "relaxed_in": "r²SCAN", "starting_structure": "a guess, made by putting other elements into another crystal's structure, and relaxing or resizing it with learned potentials"}, "ground_state": {"method": "r²SCAN", "program": "dft", "energy_above_hull_meV_per_atom": 115, "magnetic_order": "none"}, "notes_on_the_results": {"notes": ["The remaining notes are on the crystal's structure and ground state.", "At its size, the gap in r²SCAN is typically 20 to 40% too narrow, by our tests, and can be under half the real one."]}, "run_times": {"this_property": ["r²SCAN single point with band energies, 6 runs (28 atoms, 48 k-points): from 10 s (bands at 28 k-points) to 2.6 min (bands at 320 k-points) on 16 vCPUs, summing to 6.5 min.", "BoltzTraP2, band interpolation and Boltzmann transport (28 atoms, 12 bands, 629 irreducible k-points): 9 s on 4 vCPUs (AMD EPYC).", "Together these used 1.7 vCPU-hours."]}}